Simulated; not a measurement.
{"formula": "La2ScTaO7", "space_group": "Imma", "property": "band gap", "method": {"name": "HSE06, without phonons or spin–orbit coupling, but for the values that name the coupling", "program": "dft"}, "notes": ["The change that spin–orbit coupling makes to the gap is from HSE06 made self-consistent with it.", "Coordinates of k are in the reciprocal axes of the conventional cell."], "values": {"band_gap_eV": 5.07, "gap_type": "indirect, but nearly direct", "valence_top_at": "zone-boundary point k = (0, 0, 1)", "conduction_bottom_at": "Γ", "least_direct_gap_eV": 5.1, "least_direct_gap_at": "Γ", "band_gap_with_spin_orbit_eV": 4.99, "gap_type_with_spin_orbit": "direct, or nearly so", "least_direct_gap_with_spin_orbit_eV": 4.99}, "structure": {"cell": {"a": 7.511, "b": 7.59, "c": 10.667}, "sites": [["La", "4a", 0, 0, 0], ["La", "4c", 0.25, 0.25, 0.25], ["Sc", "4d", 0.25, 0.25, 0.75], ["Ta", "4b", 0, 0, 0.5], ["O", "4e", 0, 0.25, 0.1281], ["O", "4e", 0, 0.25, 0.4371], ["O", "4e", 0, 0.25, 0.8415], ["O", "16j", 0.1931, 0.0375, 0.624]], "relaxed_in": "r²SCAN", "starting_structure": "a guess, made by putting other elements into another crystal's structure, and relaxing or resizing it with learned potentials"}, "ground_state": {"method": "r²SCAN", "program": "dft", "energy_above_hull_meV_per_atom": 0, "band_gap_eV": 3.97, "band_gap_with_spin_orbit_eV": 3.89, "magnetic_order": "none"}, "notes_on_the_results": {"on_the_method": {"known_error": "In our tests on 35 oxides of early transition metals to which it gave over 4 eV, HSE06's gap was always wider than the measured one, mostly an edge of absorption, by 1.0 eV on average."}}, "run_times": {"this_property": ["HSE06 single point with band energies (22 atoms, 16 k-points, bands at 4 k-points): 22 s on 16 vCPUs (AMD EPYC).", "HSE06 single point (22 atoms, 16 k-points): 11 s on 16 vCPUs (AMD EPYC).", "HSE06+SOC single point (22 atoms, 16 k-points): 1.7 min on 16 vCPUs (AMD EPYC).", "Together these used 35 vCPU-minutes."]}}